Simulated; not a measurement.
{"property": "segregation of a dopant, solute or vacancy to a planar fault", "host": "Pt", "host_structure": "fcc", "fault": "top of the slip by 1/6[1 1 -2] on (1 1 1)", "guest": "Ir on a site of Pt", "series": ["Guests on sites of Pt at the top of the slip by 1/6[1 1 -2] on (1 1 1) in fcc Pt"], "definition": "A segregation energy is that of the cell with the guest at a site, less that with it at the reference, 10.3 Å from the fault's middle. A negative one means that the fault binds the guest. The crystal has slipped by 0.88 of the vector, where its energy is highest, so a negative one lowers the barrier to slip.", "method": "r²SCAN, with plane waves and PAW, in a fixed periodic cell of 120 sites, in which the faults lie 23 Å apart and the guest 9.7 Å from its images. The learned potential PET-MAD, which knows no charge, relaxed 15 starts, with the guest or its neighbours pushed off each site. r²SCAN relaxed every atom, from each ideal site, keeping each start's symmetry, with each atomic plane's centre held sideways. The plane waves faded out smoothly about a cutoff of 570 eV, with Gaussian smearing of 0.2 eV, and energies are taken to zero width. It was relaxed on 4×4×1 k-points, and its energy is on 7×7×2. The DFT code's search for lower electronic states ran on each final structure, on the coarser mesh, and included magnetic ones. PBEsol and RPBE repeated the main sites as single points on r²SCAN's structures, at 330 and 330 eV. The structures were scaled by 0.994 for PBEsol and 1.013 for RPBE, which brings the pure host to that functional's own volume. There is no spin–orbit coupling, and no vibration or temperature. Neighbours are listed out to 3.40 Å, or to 1.22 times the nearest one's distance if that is more.", "known_errors": "These segregation energies haven't been checked against measurements. Wider or longer cells, or denser k-meshes, moved the energies of ten substitutional solutes in nonmagnetic elemental metals by 0.005 eV (5%) on average, and at most by 0.02. Larger cells weren't tried in compounds. A search with three times the starts and no symmetry changed one of 13 cases drawn at random, none of them an interstitial, by over 0.01 eV. That was Ni in TiN, by 0.06, which can leave its site in several directions. A metal's expansion is an estimate, corrected by the finer mesh's stress and a guessed stiffness, and can differ by 0.05 Å from its relaxed structure's.", "segregation_energy_on_the_site_nearest_the_fault's_middle_eV": {"r2SCAN": 0.042, "PBEsol": 0.031, "RPBE": 0.035}, "agreement": "The methods agree on the sign. They span 0.011, or 31% of their mean size.", "lowest_site_near_the_fault": {"height_ang": -5.74, "segregation_energy_eV": {"r2SCAN": -0.021, "PBEsol": -0.022, "RPBE": -0.02}}, "sites": [{"height_ang": -1.17, "segregation_energy_eV": {"r2SCAN": 0.042, "PBEsol": 0.031, "RPBE": 0.035}, "r2SCAN": {"without_the_guest": {"neighbours_ang": "8 Pt at 2.787, 3 Pt at 2.806, 1 Pt at 2.950", "bader_charge_e": -0.01}, "neighbours_ang": "2 Pt at 2.760, 6 Pt at 2.768, 1 Pt at 2.773, 2 Pt at 2.779, 1 Pt at 2.942", "move_off_the_site_ang": 0.01, "bader_charge_e": 0.17, "segregation_on_the_coarser_mesh_eV": 0.042}}, {"height_ang": -3.47, "segregation_energy_eV": {"r2SCAN": 0.01, "PBEsol": 0.005, "RPBE": 0.008}, "r2SCAN": {"without_the_guest": {"neighbours_ang": "3 Pt at 2.782, 6 Pt at 2.787, 3 Pt at 2.806", "bader_charge_e": 0.01}, "neighbours_ang": "3 Pt at 2.756, 6 Pt at 2.771, 3 Pt at 2.780", "move_off_the_site_ang": 0.0, "bader_charge_e": 0.19, "segregation_on_the_coarser_mesh_eV": 0.009}}, {"height_ang": -5.74, "segregation_energy_eV": {"r2SCAN": -0.021, "PBEsol": -0.022, "RPBE": -0.02}, "r2SCAN": {"without_the_guest": {"neighbours_ang": "6 Pt at 2.784, 6 Pt at 2.787", "bader_charge_e": 0.0}, "neighbours_ang": "3 Pt at 2.755, 3 Pt at 2.763, 6 Pt at 2.770", "move_off_the_site_ang": 0.0, "bader_charge_e": 0.19, "segregation_on_the_coarser_mesh_eV": -0.028}}, {"height_ang": -8.01, "segregation_energy_eV": {"r2SCAN": -0.006}, "r2SCAN": {"without_the_guest": {"neighbours_ang": "12 Pt at 2.786", "bader_charge_e": 0.0}, "neighbours_ang": "6 Pt at 2.760, 6 Pt at 2.770", "move_off_the_site_ang": 0.0, "bader_charge_e": 0.19, "segregation_on_the_coarser_mesh_eV": -0.009}}, {"height_ang": -10.29, "role": "the reference", "stands_at_eV": 0.0, "r2SCAN": {"without_the_guest": {"neighbours_ang": "12 Pt at 2.787", "bader_charge_e": 0.0}, "neighbours_ang": "6 Pt at 2.762, 6 Pt at 2.770", "move_off_the_site_ang": 0.0, "bader_charge_e": 0.19}}], "change_in_the_fault's_energy_for_each_percent_of_those_sites_mJ_per_m2": {"about": "It's an estimate for dilute guests spread at random, with no segregation. One part sums the energies on the 6 atomic planes of Pt nearest the fault, and is uncertain by about 0.9, from the reference alone. The other is from the fault's own stress, as each per cent changes the lattice by −0.024%, taken as alike along all axes.", "r2SCAN": 0.5, "its_parts": {"from_the_sites": 1.5, "from_the_lattice": -1.0}}, "relaxation_volume_at_the_reference_from_the_cell's_pressure_r2SCAN_ang3": -1.1, "clean_fault_r2SCAN": {"energy_mJ_per_m2": 338, "expansion_along_the_normal_ang": 0.09, "volume_for_each_site_ang3": 15.37}, "perfect_crystal_r2SCAN": {"space_group": "Fm-3m (225)", "unstrained_cell_to_which_the_indices_refer": {"a_ang": 3.942, "b_ang": 3.942, "c_ang": 3.942, "alpha": 90.0, "beta": 90.0, "gamma": 90.0}, "bulk_modulus_at_fixed_shape_and_sites_GPa": 271}, "structures_r2SCAN": {"about": "The atoms are those nearest the guest, in Å from it, with z along the fault's normal.", "cell_ang": [[8.361, -4.827, 0.0], [0.0, 9.655, 0.0], [-0.167, 1.513, 22.847]], "at_a_height_of_-1.17_ang": ["Ir 0.000 0.000 0.000", "Pt -1.374 -2.394 0.008", "Pt -2.760 0.007 0.008", "Pt 1.391 -2.391 0.004", "Pt 1.223 -0.887 2.316", "Pt -1.376 2.400 0.006", "Pt -0.156 1.504 2.317", "Pt 1.390 2.396 0.013", "Pt 2.770 0.006 0.013", "Pt -1.379 -0.796 -2.270", "Pt 0.009 1.603 -2.270", "Pt 1.392 -0.793 -2.271", "Pt -1.550 -0.895 2.335", "Pt 2.636 1.522 2.351", "Pt 0.007 -3.224 -2.294", "Pt -2.789 1.618 -2.293", "Pt 2.804 1.619 -2.291", "Pt -0.162 -3.317 2.346", "Pt -2.954 1.518 2.347", "Pt -0.159 -0.092 4.641", "Pt 4.023 -0.897 2.344", "Pt 1.235 3.933 2.344", "Pt -4.172 -2.409 0.011", "Pt -2.776 -3.215 -2.288", "Pt 0.010 -4.824 0.008", "Pt -4.173 2.421 0.009", "Pt -1.388 0.809 -4.551", "Pt 0.007 -1.607 -4.552", "Pt 2.624 -3.308 2.341", "Pt -1.553 3.926 2.342"], "at_the_reference": ["Ir 0.000 0.000 0.000", "Pt 0.000 -1.597 2.253", "Pt 1.382 0.797 2.254", "Pt -1.382 0.797 2.254", "Pt 0.000 1.595 -2.255", "Pt 1.382 -0.799 -2.256", "Pt -1.382 -0.799 -2.256", "Pt -1.385 2.398 0.000", "Pt 1.385 2.398 0.000", "Pt 2.770 -0.001 0.000", "Pt 1.385 -2.399 -0.001", "Pt -2.770 -0.001 0.000", "Pt -1.385 -2.400 -0.001", "Pt 0.000 3.229 2.278", "Pt 2.797 1.614 -2.280", "Pt -2.797 -1.616 2.278", "Pt 2.797 -1.616 2.278", "Pt -2.797 1.614 -2.280", "Pt 0.000 -3.231 -2.280", "Pt 1.395 -0.806 4.539", "Pt 0.000 1.611 4.539", "Pt -1.395 -0.806 4.539", "Pt 2.780 3.216 2.273", "Pt -2.779 3.216 2.273", "Pt 1.395 0.805 -4.544", "Pt -1.396 4.015 -2.274", "Pt 1.396 -4.016 2.273", "Pt -4.175 0.798 2.273", "Pt -1.395 0.805 -4.544", "Pt 4.176 -0.799 -2.274"]}, "run_times": ["r²SCAN relaxation of the perfect crystal, in the DFT code (1 atoms): 16 s on 8 vCPUs (AMD EPYC).", "r²SCAN single points of the perfect crystal, in the DFT code (10 atoms): 279 s on 8 vCPUs (AMD EPYC).", "r²SCAN relaxations and single points along a slip, in the DFT code, 2 runs (10 atoms): 552 to 7,448 s each on 16 vCPUs (Intel Xeon, Intel Xeon 6975P-C).", "a search of a guest's sites and forms on the learned potential PET-MAD (120 atoms): 76 s on 16 vCPUs (AMD EPYC).", "r²SCAN runs of the wide cell without a guest, in the DFT code, 2 runs (120 atoms): 326 to 2,115 s each on 16 vCPUs (Intel Xeon 6975P-C).", "r²SCAN relaxation and single point of a guest at one site, in the DFT code, 5 runs (120 atoms): 91 to 149 s each on one H100.", "PBEsol search for the perfect crystal's volume, in the DFT code (1 atoms): 5 s on 8 vCPUs (AMD EPYC).", "PBEsol single points on r²SCAN's structures, in the DFT code, 4 runs (120 atoms): 763 to 1,199 s each on 16 vCPUs (AMD EPYC 9755, Intel Xeon).", "RPBE search for the perfect crystal's volume, in the DFT code (1 atoms): 5 s on 8 vCPUs (AMD EPYC).", "RPBE single points on r²SCAN's structures, in the DFT code, 4 runs (120 atoms): 1,040 to 1,282 s each on 16 vCPUs (AMD EPYC 9755, Intel Xeon)."]}